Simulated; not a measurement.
{"material": "R3m GeTe(11-20) on P4₂/mnm TiO₂(110)", "family": "junctions of semiconductors and insulators", "design": {"substrate": "TiO2", "film": "GeTe", "fit": 1}, "method": "One abrupt interface between two stoichiometric slabs in vacuum, at 0 K, with the film strained to the substrate. Indices are on the axes of each space group's standard setting. Each crystal was relaxed beforehand in r²SCAN+rVV10 in VASP. The learned potential PET-MAD ranked its faces and endings, and with D3 chose the arrangement, and but for magnetic metals and some other magnets set the film's thinning and inner displacements and each slab's far face, which DFT holds as they are. r²SCAN+rVV10 in our DFT code (PAW, 480 eV, dipole correction) relaxed up to 6 Å on each side of the interface, and the same atoms of each slab alone, for up to three pairs of endings. The values are those of the pair with the highest work of separation less the cost of its two cuts, which is the potential's less what the bare slabs gain in DFT. Band edges are those of the unstrained bulk crystals in HSE06, plus any spin–orbit shift, lined up by the atoms' potentials in each slab's middle, and followed to the interface along any field there. The spin–orbit shifts of GeTe are HSE06's own, on that build. They're how far the whole zone's edges move, against the mean potential, when the coupling is turned on.", "check_against_measurements": {"summary": "The valence offsets were compared with published measurements on 103 pairs, whatever face was measured, and the conduction offsets on 40, many of them derived from measured gaps. They were 0.91 and 0.93 eV off (root mean square). Half of the valence offsets were within 0.38 eV, but 19 missed by over 1 eV, and the worst by 3.9 eV. Sorted afterwards, those with a face that is said to be made neutral by a partly filled plane, or with a warning of a field, did no better than predicting no change, and those with a gap of over 6 eV were about 1.2 eV off. The work and the dipole are unchecked. About a fifth of the library was added after this comparison: most of its magnets, ordered alloys and semimetals, every crystal of over 24 atoms, and those with Pr, Nd or a noble gas.", "properties": {"valence offset": {"bar": "missed, with a mean error in a change of 0.92 eV, against a bar of 0.35 and 1.76 for predicting no change", "least_change_taken_as_resolved": "0.95 eV"}, "conduction offset": {"bar": "missed, with a mean error in a change of 0.70 eV, against a bar of 0.35 and 1.42 for predicting no change", "least_change_taken_as_resolved": "0.95 eV"}}}, "known_limit": "Our DFT code often warns that a k-mesh, which is shifted off Γ, lacks the crystal's symmetry. For 107 bulk crystals with that warning, the HSE06 gaps were within 0.1 eV of VASP's. Its effect on the slabs is untested.", "warnings": ["Nothing tests how far the two crystals would react in time, or whether this interface could be grown. Other faces, endings or oxygen contents can give very different values."], "caution": "Some of these results are doubtful; see the notes after them.", "substrate": {"formula": "TiO2", "space_group": "P4_2/mnm", "lattice_lengths_A": [4.587, 4.587, 2.957], "face": "(110)", "cells_in_the_ending": 1, "outer_planes_before_relaxing": "O, Ti₂O₂ at 1.3 Å, O at 2.5 Å", "on_the_relaxed_bare_face": "each element's outermost atom lies at a depth of 0.0 Å for O and 1.1 Å for Ti", "hse06_gap_eV": 3.37, "r2scan_rvv10_gap_without_spin_orbit_coupling_eV": 2.21, "spin_orbit_coupling_included": false, "bare_ionisation_energy_eV": 8.07, "bare_electron_affinity_eV": 4.69}, "film": {"formula": "GeTe", "space_group": "R3m", "lattice_lengths_A": [4.177, 4.177, 10.751], "face": "(11-20)", "cells_in_the_ending": 1, "outer_planes_before_relaxing": "GeTe, GeTe at 2.1 Å", "on_the_relaxed_bare_face": "each element's outermost atom lies at a depth of 0.0 Å for Te and 0.3 Å for Ge", "note": "The lattice lengths are the unstrained crystal's, and the bare levels the strained film's.", "hse06_gap_eV": 0.6, "r2scan_rvv10_gap_without_spin_orbit_coupling_eV": 0.55, "spin_orbit_coupling_included": true, "bare_ionisation_energy_eV": 4.64, "bare_electron_affinity_eV": 4.04}, "fit": "3 cells of GeTe(11-20) on 4 of TiO₂(110), with [2-201] along [001], in 76.7 Å² and 210 atoms; the film is strained by +1.8% and −3.1% in the plane and −0.2% along its normal", "values": {"valence_offset_eV": 3.17, "conduction_offset_eV": 0.4, "work_of_separation_J_per_m2": 0.38, "shortest_distance_across_A": 1.91, "interface_dipole_eV": -0.25, "alignment": "staggered (type II), with the lower conduction edge in TiO₂ and the higher valence edge in GeTe"}, "standard_errors": {"valence_offset_eV": 0.2, "conduction_offset_eV": 0.2, "interface_dipole_eV": 0.2}, "definitions": {"valence_offset_eV": "The film's valence edge less the substrate's.", "conduction_offset_eV": "The film's conduction edge less the substrate's.", "work_of_separation_J_per_m2": "The energy to part the interface into two relaxed slabs, with the film still strained.", "shortest_distance_across_A": "The shortest distance between an atom of the substrate and one of the film.", "interface_dipole_eV": "How far joining raises the film's levels against the substrate's, from where a common vacuum level puts them.", "standard_errors": "Rough allowances for tied endings, a field in a slab, charge in r²SCAN's bands or a semimetal's gap on the k-mesh. They aren't statistical, and leave out the method's own error."}, "search": ["the learned potential PET-MAD, with D3's dispersion, relaxed 32 placings, and has a work of separation of 0.66 J/m² for this one", "TiO₂ ends, before relaxing and in one cell of its face, in O, Ti₂O₂ at 1.3 Å, O at 2.5 Å", "GeTe ends, before relaxing and in one cell of its face, in GeTe, GeTe at 2.1 Å"], "other_endings": [], "bonding": "shortest distance across 1.91 Å (Ge–O, the film's atom first); contacts within 1.17 times their covalent radii and 0.7 Å of both atoms' shortest: Ge–O 2.6 per nm² at 1.91–1.92 Å, Te–Ti 1.3 per nm² at 3.13 Å", "structure": {"cell_A": [[5.915, 0.0, 0.0], [0.0, 12.975, 0.0], [0.0, 0.0, 56.0]], "symbols": "O Ti Ti O O O O Ti Ti O O O O Ti Ti O O O O Ti Ti O O O O Ti Ti O O O O Ti Ti O O O O Ti Ti O O O O Ti Ti O O O O Ti Ti O O O O Ti Ti O O O O Ti Ti O O O O Ti Ti O O O O Ti Ti O O O O Ti Ti O O O O Ti Ti O O O O Ti Ti O O O O Ti Ti O O O O Ti Ti O O O O Ti Ti O O O O Ti Ti O O O O Ti Ti O O O O Ti Ti O O O O Ti Ti O O O O Ti Ti O O O Ge Te Ge Te Ge Te Ge Te Ge Te Ge Te Ge Te Ge Te Ge Te Ge Te Ge Te Ge Te Ge Te Ge Te Ge Te Ge Te Ge Te Ge Te Ge Te Ge Te Ge Te Ge Te Ge Te Ge Te Ge Te Ge Te Ge Te Ge Te Ge Te Ge Te Ge Te Ge Te Ge Te", "substrate_atoms": 144, "positions_from_the_learned_potential_A": [[0.01, 12.97, 7.16], [0.0, 3.24, 8.62], [1.5, 0.0, 8.22], [1.48, 2.03, 8.29], [1.48, 4.46, 8.29], [0.0, 0.0, 9.7], [0.0, 3.24, 10.41], [0.01, 12.97, 11.55], [1.48, 3.24, 11.77], [1.48, 5.19, 11.66], [1.48, 1.3, 11.66], [0.0, 3.24, 12.95], [0.0, 0.0, 13.65], [0.0, 3.24, 14.92], [1.48, 0.0, 14.92], [1.48, 1.97, 14.92], [1.48, 4.51, 14.92], [0.0, 0.0, 16.19], [0.0, 3.24, 16.89], [0.0, 0.0, 18.16], [1.48, 3.24, 18.16], [1.48, 5.22, 18.16], [1.48, 1.27, 18.16], [0.0, 3.24, 19.43], [0.0, 0.0, 20.14], [0.01, 3.29, 21.37], [1.47, 0.05, 21.32], [1.47, 1.96, 21.42], [1.48, 4.54, 21.42], [5.91, 0.0, 22.69], [5.91, 3.27, 23.37], [5.91, 12.95, 24.53], [1.43, 3.22, 24.71], [1.48, 5.25, 24.82], [1.49, 1.23, 24.75], [5.9, 3.15, 25.85], [0.01, 6.48, 7.16], [0.0, 9.73, 8.62], [1.5, 6.49, 8.22], [1.48, 8.51, 8.29], [1.48, 10.95, 8.29], [0.0, 6.49, 9.7], [0.0, 9.73, 10.41], [0.01, 6.49, 11.55], [1.48, 9.73, 11.77], [1.48, 11.67, 11.66], [1.48, 7.79, 11.66], [0.0, 9.73, 12.95], [0.0, 6.49, 13.65], [0.0, 9.73, 14.92], [1.48, 6.49, 14.92], [1.48, 8.46, 14.92], [1.48, 11.0, 14.92], [0.0, 6.49, 16.19], [0.0, 9.73, 16.89], [0.0, 6.49, 18.16], [1.48, 9.73, 18.16], [1.48, 11.71, 18.16], [1.48, 7.76, 18.16], [0.0, 9.73, 19.43], [0.0, 6.49, 20.14], [0.02, 9.77, 21.38], [1.48, 6.53, 21.31], [1.48, 8.44, 21.41], [1.47, 11.02, 21.42], [5.91, 6.49, 22.7], [5.91, 9.69, 23.36], [0.0, 6.49, 24.5], [1.44, 9.75, 24.7], [1.5, 11.73, 24.72], [1.49, 7.71, 24.81], [5.91, 9.82, 25.83], [2.97, 12.97, 7.16], [2.96, 3.24, 8.62], [4.45, 0.0, 8.22], [4.44, 2.03, 8.29], [4.44, 4.46, 8.29], [2.96, 0.0, 9.7], [2.96, 3.24, 10.41], [2.97, 12.97, 11.55], [4.44, 3.24, 11.77], [4.44, 5.19, 11.66], [4.44, 1.3, 11.66], [2.96, 3.24, 12.95], [2.96, 0.0, 13.65], [2.96, 3.24, 14.92], [4.44, 0.0, 14.92], [4.44, 1.97, 14.92], [4.44, 4.51, 14.92], [2.96, 0.0, 16.19], [2.96, 3.24, 16.89], [2.96, 0.0, 18.16], [4.44, 3.24, 18.16], [4.44, 5.22, 18.16], [4.44, 1.27, 18.16], [2.96, 3.24, 19.43], [2.96, 0.0, 20.14], [2.97, 3.27, 21.45], [4.44, 0.05, 21.32], [4.44, 1.97, 21.42], [4.44, 4.54, 21.42], [2.96, 0.01, 22.66], [2.95, 3.24, 23.39], [2.96, 0.01, 24.45], [4.48, 3.23, 24.7], [4.43, 5.25, 24.83], [4.42, 1.23, 24.76], [2.95, 3.25, 26.01], [2.97, 6.48, 7.16], [2.96, 9.73, 8.62], [4.45, 6.49, 8.22], [4.44, 8.51, 8.29], [4.44, 10.95, 8.29], [2.96, 6.49, 9.7], [2.96, 9.73, 10.41], [2.97, 6.49, 11.55], [4.44, 9.73, 11.77], [4.44, 11.67, 11.66], [4.44, 7.79, 11.66], [2.96, 9.73, 12.95], [2.96, 6.49, 13.65], [2.96, 9.73, 14.92], [4.44, 6.49, 14.92], [4.44, 8.46, 14.92], [4.44, 11.0, 14.92], [2.96, 6.49, 16.19], [2.96, 9.73, 16.89], [2.96, 6.49, 18.16], [4.44, 9.73, 18.16], [4.44, 11.71, 18.16], [4.44, 7.76, 18.16], [2.96, 9.73, 19.43], [2.96, 6.49, 20.14], [2.97, 9.76, 21.44], [4.44, 6.53, 21.31], [4.43, 8.44, 21.41], [4.44, 11.02, 21.42], [2.96, 6.48, 22.68], [2.95, 9.72, 23.38], [2.96, 6.48, 24.47], [4.48, 9.74, 24.69], [4.41, 11.73, 24.74], [4.43, 7.71, 24.83], [2.96, 9.72, 26.0], [3.37, 8.63, 48.53], [0.14, 8.61, 48.84], [0.27, 6.55, 46.96], [3.13, 6.42, 46.73], [3.37, 8.81, 44.51], [0.18, 8.63, 44.61], [0.32, 6.75, 42.55], [3.14, 6.47, 42.55], [3.28, 8.91, 40.47], [0.18, 8.64, 40.47], [0.32, 6.75, 38.38], [3.14, 6.47, 38.39], [3.28, 8.91, 36.3], [0.18, 8.64, 36.3], [0.32, 6.75, 34.21], [3.14, 6.47, 34.22], [3.41, 8.66, 32.03], [0.23, 8.74, 32.27], [0.59, 6.62, 30.11], [3.36, 6.49, 30.16], [3.05, 8.82, 27.65], [0.31, 8.38, 28.12], [3.37, 12.95, 48.53], [0.14, 12.94, 48.84], [0.27, 10.88, 46.96], [3.13, 10.75, 46.73], [3.37, 0.16, 44.51], [0.18, 12.96, 44.61], [0.32, 11.07, 42.55], [3.14, 10.8, 42.55], [3.28, 0.26, 40.47], [0.18, 12.96, 40.47], [0.32, 11.07, 38.38], [3.14, 10.8, 38.39], [3.28, 0.26, 36.3], [0.18, 12.96, 36.3], [0.32, 11.07, 34.21], [3.14, 10.8, 34.22], [3.38, 0.15, 32.18], [0.18, 12.96, 32.16], [0.31, 10.85, 29.62], [3.15, 10.82, 29.76], [3.39, 0.01, 28.01], [0.15, 12.96, 27.76], [3.37, 4.3, 48.53], [0.14, 4.29, 48.84], [0.27, 2.23, 46.96], [3.13, 2.1, 46.73], [3.37, 4.48, 44.51], [0.18, 4.3, 44.61], [0.32, 2.42, 42.55], [3.14, 2.15, 42.55], [3.28, 4.58, 40.47], [0.18, 4.31, 40.47], [0.32, 2.42, 38.38], [3.14, 2.15, 38.39], [3.28, 4.58, 36.3], [0.18, 4.31, 36.3], [0.32, 2.42, 34.21], [3.14, 2.15, 34.22], [3.34, 4.58, 32.13], [0.22, 4.27, 32.19], [0.31, 2.4, 29.86], [3.23, 2.05, 29.84], [3.06, 4.12, 27.66], [0.36, 4.61, 28.23]], "relaxed_positions_A": [[0.01, 12.97, 7.16], [0.0, 3.24, 8.62], [1.5, 0.0, 8.22], [1.48, 2.03, 8.29], [1.48, 4.46, 8.29], [0.0, 0.0, 9.7], [0.0, 3.24, 10.41], [0.01, 12.97, 11.55], [1.48, 3.24, 11.77], [1.48, 5.19, 11.66], [1.48, 1.3, 11.66], [0.0, 3.24, 12.95], [0.0, 0.0, 13.65], [0.0, 3.24, 14.92], [1.48, 0.0, 14.92], [1.48, 1.97, 14.92], [1.48, 4.51, 14.92], [0.0, 0.0, 16.19], [0.0, 3.24, 16.89], [0.0, 0.0, 18.16], [1.48, 3.24, 18.16], [1.48, 5.22, 18.16], [1.48, 1.27, 18.16], [0.0, 3.24, 19.43], [0.0, 0.0, 20.14], [-0.0, 3.24, 21.41], [1.47, -0.01, 21.35], [1.47, 1.97, 21.42], [1.48, 4.53, 21.42], [5.91, -0.0, 22.72], [5.91, 3.28, 23.39], [5.92, 12.96, 24.59], [1.44, 3.23, 24.75], [1.49, 5.26, 24.84], [1.5, 1.24, 24.76], [5.91, 3.15, 25.86], [0.01, 6.48, 7.16], [0.0, 9.73, 8.62], [1.5, 6.49, 8.22], [1.48, 8.51, 8.29], [1.48, 10.95, 8.29], [0.0, 6.49, 9.7], [0.0, 9.73, 10.41], [0.01, 6.49, 11.55], [1.48, 9.73, 11.77], [1.48, 11.67, 11.66], [1.48, 7.79, 11.66], [0.0, 9.73, 12.95], [0.0, 6.49, 13.65], [0.0, 9.73, 14.92], [1.48, 6.49, 14.92], [1.48, 8.46, 14.92], [1.48, 11.0, 14.92], [0.0, 6.49, 16.19], [0.0, 9.73, 16.89], [0.0, 6.49, 18.16], [1.48, 9.73, 18.16], [1.48, 11.71, 18.16], [1.48, 7.76, 18.16], [0.0, 9.73, 19.43], [0.0, 6.49, 20.14], [-0.0, 9.72, 21.41], [1.48, 6.48, 21.34], [1.48, 8.44, 21.41], [1.47, 11.01, 21.42], [5.91, 6.49, 22.73], [5.91, 9.69, 23.37], [0.0, 6.49, 24.53], [1.45, 9.75, 24.73], [1.51, 11.73, 24.74], [1.49, 7.72, 24.83], [5.91, 9.83, 25.84], [2.97, 12.97, 7.16], [2.96, 3.24, 8.62], [4.45, 0.0, 8.22], [4.44, 2.03, 8.29], [4.44, 4.46, 8.29], [2.96, 0.0, 9.7], [2.96, 3.24, 10.41], [2.97, 12.97, 11.55], [4.44, 3.24, 11.77], [4.44, 5.19, 11.66], [4.44, 1.3, 11.66], [2.96, 3.24, 12.95], [2.96, 0.0, 13.65], [2.96, 3.24, 14.92], [4.44, 0.0, 14.92], [4.44, 1.97, 14.92], [4.44, 4.51, 14.92], [2.96, 0.0, 16.19], [2.96, 3.24, 16.89], [2.96, 0.0, 18.16], [4.44, 3.24, 18.16], [4.44, 5.22, 18.16], [4.44, 1.27, 18.16], [2.96, 3.24, 19.43], [2.96, 0.0, 20.14], [2.95, 3.24, 21.48], [4.45, -0.01, 21.35], [4.44, 1.97, 21.42], [4.43, 4.53, 21.42], [2.96, 0.01, 22.68], [2.95, 3.25, 23.4], [2.96, 0.01, 24.49], [4.48, 3.23, 24.72], [4.43, 5.26, 24.85], [4.42, 1.24, 24.78], [2.95, 3.24, 26.02], [2.97, 6.48, 7.16], [2.96, 9.73, 8.62], [4.45, 6.49, 8.22], [4.44, 8.51, 8.29], [4.44, 10.95, 8.29], [2.96, 6.49, 9.7], [2.96, 9.73, 10.41], [2.97, 6.49, 11.55], [4.44, 9.73, 11.77], [4.44, 11.67, 11.66], [4.44, 7.79, 11.66], [2.96, 9.73, 12.95], [2.96, 6.49, 13.65], [2.96, 9.73, 14.92], [4.44, 6.49, 14.92], [4.44, 8.46, 14.92], [4.44, 11.0, 14.92], [2.96, 6.49, 16.19], [2.96, 9.73, 16.89], [2.96, 6.49, 18.16], [4.44, 9.73, 18.16], [4.44, 11.71, 18.16], [4.44, 7.76, 18.16], [2.96, 9.73, 19.43], [2.96, 6.49, 20.14], [2.95, 9.73, 21.47], [4.44, 6.48, 21.34], [4.44, 8.44, 21.41], [4.44, 11.01, 21.42], [2.96, 6.49, 22.71], [2.96, 9.72, 23.39], [2.96, 6.49, 24.5], [4.48, 9.75, 24.71], [4.41, 11.74, 24.75], [4.43, 7.73, 24.84], [2.95, 9.74, 26.0], [3.38, 8.65, 48.47], [0.16, 8.63, 48.78], [0.29, 6.57, 46.9], [3.14, 6.44, 46.66], [3.38, 8.83, 44.44], [0.19, 8.65, 44.54], [0.33, 6.77, 42.49], [3.15, 6.49, 42.49], [3.29, 8.93, 40.4], [0.2, 8.66, 40.41], [0.33, 6.77, 38.32], [3.15, 6.49, 38.32], [3.29, 8.93, 36.23], [0.2, 8.66, 36.24], [0.33, 6.77, 34.15], [3.15, 6.49, 34.15], [3.42, 8.66, 32.04], [0.25, 8.72, 32.16], [0.67, 6.62, 30.04], [3.44, 6.49, 30.14], [3.02, 8.78, 27.65], [0.3, 8.39, 28.1], [3.38, 12.97, 48.47], [0.16, 12.96, 48.78], [0.29, 10.9, 46.9], [3.14, 10.77, 46.66], [3.38, 0.18, 44.44], [0.19, 12.98, 44.54], [0.33, 11.09, 42.49], [3.15, 10.82, 42.49], [3.29, 0.28, 40.4], [0.2, 12.98, 40.41], [0.33, 11.09, 38.32], [3.15, 10.82, 38.32], [3.29, 0.28, 36.23], [0.2, 12.98, 36.24], [0.33, 11.09, 34.15], [3.15, 10.82, 34.15], [3.36, 0.14, 32.23], [0.19, 12.94, 32.05], [0.26, 10.88, 29.59], [3.16, 10.8, 29.65], [3.39, 0.0, 27.9], [0.15, 12.96, 27.71], [3.38, 4.32, 48.47], [0.16, 4.31, 48.78], [0.29, 2.25, 46.9], [3.14, 2.12, 46.66], [3.38, 4.5, 44.44], [0.19, 4.32, 44.54], [0.33, 2.44, 42.49], [3.15, 2.17, 42.49], [3.29, 4.6, 40.4], [0.2, 4.33, 40.41], [0.33, 2.44, 38.32], [3.15, 2.17, 38.32], [3.29, 4.6, 36.23], [0.2, 4.33, 36.24], [0.33, 2.44, 34.15], [3.15, 2.17, 34.15], [3.35, 4.59, 32.09], [0.23, 4.27, 32.1], [0.28, 2.4, 29.86], [3.23, 2.04, 29.75], [3.04, 4.12, 27.72], [0.34, 4.6, 28.21]], "largest_force_eV_per_A": 0.063}, "notes_on_the_results": {"warnings": ["The slab of TiO₂ carries a field, by which its levels are put 0.28 eV lower at the interface than in its middle. The values are less sure for that.", "In r²SCAN's narrower gaps the two crystals' bands overlap, so charge that passes between them may make the offsets too small.", "The comparison with measurements had no search of the whole zone, and took every spin–orbit shift from r²SCAN, so it doesn't test how the edges of GeTe are found here."]}, "run_times": ["structure search with the learned potential PET-MAD and D3 (210 atoms): 520 s on 16 vCPUs (AMD EPYC).", "r²SCAN+rVV10 potentials and edges of a bulk crystal in our DFT code, 2 runs (2 to 6 atoms): 4 to 11 s each on 16 vCPUs (AMD EPYC).", "HSE06 band edges of a bulk crystal in our DFT code, 2 runs (2 to 6 atoms): 6 to 11 s each on 16 vCPUs (AMD EPYC).", "r²SCAN+rVV10 relaxation of a slab in our DFT code, 3 runs (66 to 210 atoms): 76 to 1,608 s each on 16 vCPUs (AMD EPYC, Intel Xeon).", "r²SCAN+rVV10 single point of a slab in our DFT code, 3 runs (66 to 210 atoms): 45 to 336 s each on 16 vCPUs (AMD EPYC).", "HSE06 band edges of TiO₂, at listed points and over the zone, in our DFT code (6 atoms): 10 s on 16 vCPUs (AMD EPYC).", "HSE06 band edges of GeTe, at listed points and over the zone, in our DFT code (2 atoms): 11 s on 16 vCPUs (AMD EPYC).", "HSE06 band edges of GeTe over the zone, without and with spin–orbit coupling, each started from r²SCAN, in our DFT code (2 atoms): 110 s on 16 vCPUs (Intel Xeon)."]}